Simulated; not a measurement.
{"title": "Diffusion of Pt through ZrN, as an interstitial", "series": ["Guests in ZrN, between the sites", "Pt in conducting nitrides, between the sites"], "method": "Plane-wave PAW DFT in our DFT code, in a neutral periodic cell of the ideal crystal, of fixed size, at 0 K, with no zero-point energy or spin–orbit coupling. The learned potential PET-OMat-S 1.0 proposed starting structures, and gives none of the values. r²SCAN relaxed them with quicker settings: a 2×2×2 k-mesh, a smearing of 0.2 eV, coarser grids, larger cores for a host's late metals, and plane waves that fade out around 390 eV. r²SCAN's energies are single points at those structures, on a 6×6×6 mesh (interpolated from a coarser one) with that cutoff at 570 eV and a search for lower electronic and magnetic states, and are extrapolated from a smearing of 0.1 eV to none. PBEsol, RPBE and optB86b-vdW gave single points on the coarse mesh, with spin only where r²SCAN has moments and with those structures stretched to each one's own lattice, and take r²SCAN's correction for the mesh.", "search": "The potential found 14 forms and tried 79 paths between them. r²SCAN then made 16 relaxations, screened the saddles that could matter by single points, and made 4 climbing-image elastic bands, from bent starts. No saddle's vibrations were calculated. The search lets the guest push out a host atom that stays near, but adds no other defect to the ideal crystal. This is diffusion through the perfect lattice, while in a real film grain boundaries are often much faster.", "definitions": "The migration barrier is the highest saddle of the lowest path found on which the guest can travel without end, over the defect's lowest form. The highest saddle over the guest's own element is the solution energy plus the barrier. The guest comes from face-centred cubic Pt. A relaxation volume is by how much the defect would swell a free crystal, and directions are on the conventional cell's three axes.", "known_errors": "Interstitials' barriers in compounds haven't been checked against measurements. In tests, a final mesh 1.6 times as dense moved 9 barriers by 0.01 eV on average (0.4% of their size, and 0.03 eV at most), and 21 vacancies' formation energies by 0.03 eV on average (1.4% of their size, and 0.13 eV at most). Cells of twice the size moved 14 barriers by 0.09 eV on average (3.0% of their size, and 0.39 eV at most), and 12 vacancies' formation energies by 0.07 eV on average (2.3% of their size, and 0.29 eV at most). VASP in our DFT code's place moved 7 barriers by 0.01 eV on average (0.3% of their size, and 0.02 eV at most), and 4 vacancies' formation energies by 0.01 eV on average (0.3% of their size, and 0.02 eV at most). The search can miss a lower path or form. Of 53 routes that a test searched again, twice as hard and with other potentials, 4 ended with a saddle or a resting form over 0.1 eV lower, and 2 with one that much higher, by up to 23% of the barrier. ", "host": {"name": "ZrN", "structure": "rock salt", "space_group": "Fm-3m (225)", "r²SCAN lattice constants, Å": [4.586, 4.586, 4.586], "r²SCAN bulk modulus, GPa": 262, "supercell": "128 sites, at least 12.97 Å from their images", "formation energy, eV per atom": {"r²SCAN": -1.94, "PBEsol": -1.94, "RPBE": -1.54, "optB86b-vdW": -1.95}, "r²SCAN mean Bader charges, e": {"Zr": 1.98, "N": -1.98}, "r²SCAN chemical potentials, in eV from the pure elements'": {"Zr-rich (where N vacancies cost nothing)": {"Zr": -0.4, "N": -3.48}, "N-rich (where Zr vacancies cost nothing)": {"Zr": -2.62, "N": -1.26}}}, "values": {"migration barrier, eV": {"r²SCAN": 1.92, "PBEsol": 1.74, "RPBE": 1.73, "optB86b-vdW": 1.83}, "solution energy, eV": {"r²SCAN": 8.09, "PBEsol": 8.53, "RPBE": 7.85, "optB86b-vdW": 8.3}, "highest saddle over the guest's own element, eV": {"r²SCAN": 10.01, "PBEsol": 10.27, "RPBE": 9.58, "optB86b-vdW": 10.13}, "directions": "That barrier is for travel in all three dimensions.", "with the guest never resting on a host atom's site": {"lowest such form over the lowest of all, eV": {"r²SCAN": 1.41, "PBEsol": 1.24, "RPBE": 1.3, "optB86b-vdW": 1.32}, "migration barrier from that form, eV": {"r²SCAN": 0.51, "PBEsol": 0.5, "RPBE": 0.43, "optB86b-vdW": 0.51}}, "agreement": "r²SCAN, PBEsol, RPBE and optB86b-vdW put the migration barrier from 1.73 to 1.92 eV, a spread of 10% of r²SCAN's value."}, "rates": {"about": "Each is log₁₀ of a rate in s⁻¹, as ν exp(−E/kT) with that functional's energy. ν is 2.3 THz, the frequency in a sine-shaped well of the limiting hop's r²SCAN height, length and mass. That leaves out the entropy and the number of equivalent hops, which can add two or more decades, and an error of 0.1 eV is 0.75 decades at 400 °C.", "one interstitial's passages over the highest saddle": {"100 °C": {"r²SCAN": -13.6, "PBEsol": -11.2, "RPBE": -11.0, "optB86b-vdW": -12.3}, "400 °C": {"r²SCAN": -2.0, "PBEsol": -0.7, "RPBE": -0.6, "optB86b-vdW": -1.3}, "800 °C": {"r²SCAN": 3.3, "PBEsol": 4.2, "RPBE": 4.2, "optB86b-vdW": 3.8}}}, "the lowest form, in r²SCAN": {"form": "The guest is on a site of N, 0.13 Å from its centre. An atom of N lies off the sites, 2.02 Å from the guest.", "guest's nearest atoms' distances, Å": {"N": [2.02], "Zr": [2.45, 2.45, 2.45, 2.58, 2.58, 2.59]}, "guest's Bader charge, e": -1.44, "guest's Bader volume, Å³": 20.0, "guest's moment, μB": 0.0, "relaxation volume, Å³": 27.7, "atoms around the guest (x y z from it, Å)": "N -1.17 1.17 1.17; Zr -0.06 0.06 -2.45; Zr -0.06 -2.45 0.06; Zr 2.45 0.06 0.06; Zr -2.58 0.07 0.07; Zr -0.07 2.58 0.08; Zr -0.07 0.08 2.58; N 2.28 0.07 -2.28; N 2.28 -2.28 0.07; N -0.07 -2.28 -2.28; N -2.40 0.08 -2.23; N -2.40 -2.23 0.08; N 2.23 2.40 0.07; N 2.23 0.07 2.40; N -0.07 2.40 -2.24; N -0.07 -2.24 2.41"}, "the highest saddle, in r²SCAN": {"on a hop in which": "the guest moves 1.62 Å", "guest's nearest atoms' distances, Å": {"N": [2.17, 2.18, 2.28, 2.28], "Zr": [2.38, 2.38, 2.44, 2.44]}, "guest's Bader charge, e": -0.31, "guest's Bader volume, Å³": 15.1, "guest's moment, μB": 0.0, "relaxation volume, Å³": 28.7, "atoms around the guest (x y z from it, Å)": "N 1.33 -1.09 1.32; N -1.33 -1.10 -1.33; N -1.26 1.43 1.26; N 1.26 1.43 -1.26; Zr -1.44 -1.22 1.44; Zr 1.44 -1.22 -1.45; Zr -1.35 1.52 -1.35; Zr 1.35 1.53 1.35"}, "path": {"about": "Energies here are r²SCAN's with the quicker settings, over form A, which is the lowest with the final ones. These hops can be repeated without end, and each round advances the guest by 1.62 Å along [1 1 0] on average.", "forms": {"A": {"energy, eV": 0.0, "form": "The guest is on a site of N, 0.13 Å from its centre. An atom of N lies off the sites, 2.02 Å from the guest."}, "B": {"energy, eV": 1.3, "form": "The guest lies off the sites, 1.62 Å from the nearest."}}, "hops": [{"from": "B", "to": "B", "in which": "the guest moves 1.62 Å", "top, eV": 1.84}]}, "run_times": ["r²SCAN relaxation of the perfect supercell, in our DFT code (128 atoms): 57 s on 16 vCPUs (AMD EPYC).", "r²SCAN single points at the full cutoff, on the fine mesh with a search for lower electronic states, and on the coarse mesh, in our DFT code, 4 runs (128 to 129 atoms): 404 to 1,481 s each on 32 vCPUs (AMD EPYC, Intel Xeon).", "single points in PBEsol, RPBE, optB86b-vdW, in our DFT code, 2 runs (128 to 129 atoms): 198 to 1,320 s each on 8 vCPUs (AMD EPYC).", "relaxations of a reference crystal or molecule in each functional, in our DFT code, 8 runs (1 to 2 atoms): 7 to 32 s each on 8 vCPUs (AMD EPYC, Intel Xeon).", "a search for forms and paths with the learned potential PET-OMat-S 1.0, which only proposes structures (129 atoms): 1,535 s on 8 vCPUs (Intel Xeon).", "a stretch of the search for the lowest path, which is many r²SCAN relaxations and elastic bands, in our DFT code, 3 runs (129 atoms): 4 to 3,074 s each on 16 vCPUs (AMD EPYC, AMD EPYC 9755, Intel Xeon).", "r²SCAN single points at the full cutoff, on the fine mesh with a search for lower electronic states, and on the coarse mesh, in our DFT code (129 atoms): 1,144 s on 16 vCPUs (AMD EPYC)."]}